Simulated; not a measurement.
{"property": "local vibrational modes of a defect", "host": "hafnon, HfSiO₄", "formula": "HfSiO4", "defect": "B on a site of Si paired with Si on a site of Hf", "symbol": "B_Si–Si_Hf", "charge": "-1", "space_group_of_the_host": "I4_1/amd", "series": ["Local modes of B on a site of Si paired with another defect, in hafnon, HfSiO₄", "Local modes of B_Si–Si_Hf in hafnon, HfSiO₄, by charge", "Local modes of B_Si–Si_Hf(-1) across hosts"], "method": "Every value is calculated by DFT, and not measured, in the plane-wave PAW program VASP 6.6.1, and is in the meta-GGA r²SCAN unless it's under another method's name. The cell has 180 sites, on the lattice of r²SCAN in our DFT code, with one mean-value k-point, a cutoff of 500 eV and the PAW files B_GW, Hf_sv_GW, O_GW_new and Si. Its charge has a uniform background, and its forces no correction for that. Each run began with a rough one in PBEsol, from neutral atoms, whose mismatch in charge can set off a BRMIX warning there. The form and spin that it starts from were the lowest at this charge in HSE06, in a search of many sites, shapes and spins in our DFT code, on an earlier build, in which this charge is stable for some Fermi levels. That leaves out states whose carrier spreads into the host's bands. Such a search misses a lower form in about 4% of cases. r²SCAN relaxed that start, and moved the light atom (B#1) by ±0.02 Å along three axes. The other force constants began as the perfect supercell's in r²SCAN, with guessed springs for new bonds. Those that a local mode needs were then calculated, by further moves along it, until at least 95% of it lay along calculated moves. That analysis is by our own code. To compare methods, r²SCAN, the screened hybrid HSE06 and the GGAs PBEsol and RPBE were each set to relax the defect in a cell of 96 sites with one k-point, and to move it there along the highest of those modes, up to three (only the highest of a degenerate set), allowing for a small change in their shape. All keep that one lattice. Each method's own would change its values. There is no dispersion term, spin–orbit coupling, temperature or zero-point expansion of the lattice.", "lab_check": "For modes of heavier atoms, r²SCAN passed a check against 45 measured lines in semiconductors, with none in an oxide. It found no mode for one. Its harmonic values of the rest were 2.0% off on average and 9% at worst, and its changes between defects in one host were 8% off, with the right sign in 269 of the 270 that were over 3%. HSE06 was about 2% off, and PBEsol and RPBE 3 to 4% too low. Over both H and heavier atoms, 45 isotope shifts were 4.6% off. Most of the measured lines were read in abstracts, reviews and tables, and no mode in a gap of the host's bands was among them.", "known_error": "Most defects' modes in such crystals differ by under 3% between this cell and a smaller one. But among those for which the smaller was given up, as here, they differed by up to 15%, and no cell larger than this one was tried. Harder PAW files at 950 eV changed 115 defects' modes by 0.5% on average and 7% at most. Moving every atom changed three defects' by at most 0.2%. A mode near a band's edge can count as local in one cell and not in another, and one can be missed if it's weakly localised, above all in a gap, or if it lies mostly on a displaced neighbour. Under 1,000 cm⁻¹ HSE06's values, which come from its forces, are now and then rough. ", "definitions": "A local mode here lies outside the perfect crystal's phonon bands (over 1% above their top, or in a gap and 2.5% clear of them), and has at least 30% of its kinetic energy on the light atoms and their neighbours. The defect's other atoms may have modes of their own, which are given apart, and only where they were calculated and lie over 2% above the bands. The point group is that of the atoms within about 3 Å of the defect, to 0.05 Å. Modes that it makes degenerate are given as one, at their mean, since the cell's shape and its k-points can split them, and can lower the point group too. Wavenumbers are harmonic unless they're called anharmonic, and are for each element's commonest isotope. Whether a mode shows in infrared absorption or Raman scattering isn't calculated. A light atom's force constants and own wavenumbers are with every other atom held, along its three principal axes, and aren't lines of a spectrum. Its quartiles are those of the wavenumbers among which its kinetic energy along that axis is shared once all atoms move. Inside the host's bands these are rough, since they rest mostly on the perfect crystal's force constants, and are no sharp lines. A small v is a vacancy.", "notes": ["A smaller cell, of 96 sites, was tried first and given up. A light atom's bond came out 1.0% off the search's."], "structure_in_r²SCAN": {"shape": "One B lies on a 4-fold site of Si, with 4 O at 1.45 to 1.57 Å. One Si lies 0.80 Å from an 8-fold site of Hf, with 5 O at 1.69 to 1.92 Å. Those two atoms are 2.40 Å apart.", "point_group": "Cs", "atoms_Å": {"B#1": "0.000 0.000 0.000", "O#2": "0.014 1.137 0.896", "O#3": "0.008 -1.137 0.896", "O#4": "1.031 0.000 -1.130", "O#5": "-1.208 0.001 -1.006", "Si#6": "-0.228 0.001 -2.387"}, "largest_force_left_eV/Å": 0.008}, "electrons_in_r²SCAN": {"net_spin_μB": 0, "least_gap_within_one_spin_at_the_k_point_eV": 5.58, "energies_of_other_net_spins_above_it_unrelaxed_with_96_sites_and_one_k_point_eV": {"2 μB": 5.36}}, "top_of_the_host's_phonon_bands_in_r²SCAN": "1117 cm⁻¹, from the force constants of a perfect cell of 180 sites. Those lack the long-range field of the longest longitudinal optical waves, which may lie higher, or in a gap. Without that field a gap among the optical bands can also close, and a mode in it then isn't listed.", "local_modes": [{"r²SCAN_wavenumber_cm⁻¹": 846, "degeneracy": 1, "lies": "in the gap between the host's phonon bands, from 681 to 877 cm⁻¹", "motion": "It's mostly a motion of other atoms, with under a tenth of its kinetic energy on B#1.", "shares_of_its_kinetic_energy": {"O#5": 0.5, "O#4": 0.09, "Si#6": 0.08, "B#1": 0.04, "O#3": 0.04, "O#2": 0.04}, "moves_for_a_longest_of_1": {"B#1": "0.31 -0.01 -0.15", "O#2": "-0.07 -0.27 -0.05", "O#3": "-0.07 0.27 -0.05", "O#4": "0.41 0.00 0.03", "O#5": "-0.86 0.00 0.52", "Si#6": "0.20 0.00 -0.23"}, "changes_of_bonds_with_those_moves": {"B#1–O#2": -0.15, "B#1–O#3": -0.16, "B#1–O#5": 0.47}, "isotopes_in_r²SCAN": [{"change": "¹⁰B in place of ¹¹B at B#1", "wavenumber_cm⁻¹": 850, "shift_cm⁻¹": 3.3}, {"change": "¹⁸O in place of ¹⁶O at O#5", "wavenumber_cm⁻¹": 817, "shift_cm⁻¹": -29.4}], "by_method_with_96_sites_and_one_k_point_cm⁻¹": {"r²SCAN": 849, "HSE06": 865, "PBEsol": 819, "RPBE": 822}, "methods'_range_as_%_of_their_mean": 5.5}, {"r²SCAN_wavenumber_cm⁻¹": 832, "degeneracy": 1, "lies": "in the gap between the host's phonon bands, from 681 to 877 cm⁻¹", "motion": "It mainly stretches O#4–B#1.", "shares_of_its_kinetic_energy": {"B#1": 0.36, "O#4": 0.15, "O#2": 0.13, "O#3": 0.13, "O#5": 0.1, "Si#6": 0.02}, "moves_for_a_longest_of_1": {"B#1": "-0.21 0.00 0.98", "O#2": "0.03 0.49 0.07", "O#3": "0.03 -0.49 0.06", "O#4": "0.46 0.00 -0.26", "O#5": "-0.41 0.00 -0.13", "Si#6": "0.00 0.00 -0.16"}, "changes_of_bonds_with_those_moves": {"B#1–O#2": -0.18, "B#1–O#3": -0.18, "B#1–O#4": 1.37, "B#1–O#5": 0.87}, "direction_of_B#1's_move": "12° from the c axis", "isotopes_in_r²SCAN": [{"change": "¹⁰B in place of ¹¹B at B#1", "wavenumber_cm⁻¹": 843, "shift_cm⁻¹": 11.1}], "by_method_with_96_sites_and_one_k_point_cm⁻¹": {"r²SCAN": 826, "HSE06": 842, "PBEsol": 815, "RPBE": 830}, "methods'_range_as_%_of_their_mean": 3.2}, {"r²SCAN_wavenumber_cm⁻¹": 796, "degeneracy": 1, "lies": "in the gap between the host's phonon bands, from 681 to 877 cm⁻¹", "shares_of_its_kinetic_energy": {"B#1": 0.28, "O#4": 0.24, "O#2": 0.07, "O#3": 0.07, "Si#6": 0.06, "O#5": 0.03}, "moves_for_a_longest_of_1": {"B#1": "-0.98 0.00 -0.21", "O#2": "0.21 -0.37 0.00", "O#3": "0.21 0.37 0.00", "O#4": "0.74 0.00 0.20", "O#5": "-0.07 0.00 -0.28", "Si#6": "-0.28 0.00 0.12"}, "changes_of_bonds_with_those_moves": {"B#1–O#2": -0.15, "B#1–O#3": -0.15, "B#1–O#4": 0.86, "B#1–O#5": -0.65}, "direction_of_B#1's_move": "78° from the c axis", "isotopes_in_r²SCAN": [{"change": "¹⁰B in place of ¹¹B at B#1", "wavenumber_cm⁻¹": 807, "shift_cm⁻¹": 11.0}, {"change": "¹⁸O in place of ¹⁶O at O#4", "no_value": "It then mixes with other modes, or no longer counts as local."}], "by_method_with_96_sites_and_one_k_point_cm⁻¹": {"r²SCAN": 794, "HSE06": 807, "PBEsol": 778, "RPBE": 785}, "methods'_range_as_%_of_their_mean": 3.7}], "light_atoms_in_r²SCAN": [{"atom": "B#1", "neighbours_Å": {"O#2": 1.448, "O#3": 1.448, "O#4": 1.53, "O#5": 1.573}, "principal_axes": [{"axis": "0.08 0.00 -1.00", "force_constant_eV/Å²": 31.4, "own_wavenumber_cm⁻¹": 881, "quartiles_cm⁻¹": [830, 830, 1000]}, {"axis": "0.00 -1.00 0.00", "force_constant_eV/Å²": 29.4, "own_wavenumber_cm⁻¹": 852, "quartiles_cm⁻¹": [630, 940, 980]}, {"axis": "1.00 0.00 0.08", "force_constant_eV/Å²": 16.6, "own_wavenumber_cm⁻¹": 640, "quartiles_cm⁻¹": [510, 590, 800]}]}], "bonds_by_method_with_96_sites_and_one_k_point_Å": {"mean from B#1 to O#2 and O#3": {"r²SCAN": 1.447, "HSE06": 1.447, "PBEsol": 1.455, "RPBE": 1.454}}, "host_crystal": {"primitive_cell_Å": ["3.2906 3.2906 2.9854", "-3.2906 -3.2906 2.9854", "3.2906 -3.2906 -2.9854"], "supercell_matrices": {"180 sites": [[3, 1, 1], [-1, 0, 2], [-2, -3, -2]], "96 sites": [[-2, 0, 0], [0, 0, -2], [-2, -2, -2]]}}, "run_times": ["r²SCAN relaxation, force constants and local modes, in VASP, in the small cell (96 atoms): 8,176 s on 16 vCPUs (AMD EPYC).", "r²SCAN relaxation, force constants and local modes, in VASP, in the main cell (180 atoms): 36,781 s on 32 vCPUs (AMD EPYC).", "r²SCAN relaxation and displacements, in VASP, in the small cell (96 atoms): 2,400 s on 16 vCPUs (AMD EPYC).", "HSE06 relaxation and displacements, in VASP, in the small cell (96 atoms): 2,833 s on 32 vCPUs (Intel Xeon).", "PBEsol relaxation and displacements, in VASP, in the small cell (96 atoms): 1,077 s on 16 vCPUs (AMD EPYC).", "RPBE relaxation and displacements, in VASP, in the small cell (96 atoms): 1,368 s on 16 vCPUs (AMD EPYC).", "r²SCAN single point at another spin, in VASP, in the small cell (96 atoms): 380 s on 16 vCPUs (AMD EPYC)."]}